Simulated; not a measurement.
{"formula": "Y3Pd4Zn7", "space_group": "C2/m", "property": "plasma frequency and Fermi velocity", "method": {"name": "r²SCAN", "program": "The DFT code and BoltzTraP2 26.3.1", "known_error": "In our tests on 28 metals, its plasma frequencies missed the measured ones by 13% in the median and were mostly too high, most of all in the magnets Fe and FeSn, at 1.7 and 2.6 times the measured."}, "notes": ["BoltzTraP2 interpolated the bands from 5121 irreducible k-points. The sums over the Fermi surface are at 300 K, without spin–orbit coupling. The plasma frequency is Drude's, unscreened. All electrons are taken to have one mean free path λ, which isn't calculated. Correlations that make electrons heavier are left out."], "structure": {"cell": {"a": 15.144, "b": 4.353, "c": 9.088, "beta": 124.3}, "sites": [["Y", "2a", 0, 0, 0], ["Y", "4i", 0.3013, 0, 0.2967], ["Pd", "4i", 0.1179, 0, 0.8368], ["Pd", "4i", 0.329, 0, 0.6978], ["Zn", "2c", 0, 0, 0.5], ["Zn", "4i", 0.1323, 0, 0.4116], ["Zn", "4i", 0.3264, 0, 0.9783], ["Zn", "4i", 0.4971, 0, 0.7002]], "relaxed_in": "r²SCAN", "starting_structure": "a guess, made by putting other elements into a known structure and scaling its cell"}, "values": {"plasma_frequency_eV": 4.02, "rms_fermi_velocity_1e5_m_per_s": 5.02, "resistivity_times_mean_free_path_1e-16_ohm_m2": 16.3, "lowest_plasma_frequency_eV": 3.38, "highest_plasma_frequency_eV": 5.04, "resistivity_times_mean_free_path_along_best_axis_1e-16_ohm_m2": 10.8, "resistivity_times_mean_free_path_along_worst_axis_1e-16_ohm_m2": 22.2}, "ground_state": {"method": "r²SCAN", "program": "dft", "energy_above_hull_meV_per_atom": 26, "magnetic_order": "none"}, "notes_on_the_results": {"notes": ["The plasma frequency is 5.04 eV along b, 3.42 at 8° from the normal to the bc plane and 3.38 at 8° from c, with a root mean square of 4.02. On their own k-mesh, these sums have 0.43 states per eV and atom at the Fermi level.", "The resistivity times λ is 10.8 × 10⁻¹⁶ Ω m² along b, 21.4 at 8° from [10−1] and 22.2 at 25° from [101], with a harmonic mean of 16.3."]}, "run_times": {"this_property": ["r²SCAN single point with band energies, 14 runs (14 atoms, 200 k-points): from 14 s (bands at 85 k-points) to 62 s (bands at 1,024 k-points) on 16 vCPUs, summing to 8.0 min.", "BoltzTraP2, band interpolation and Boltzmann transport, 4 runs (14 atoms, 8 bands): from 4 s (85 irreducible k-points) to 16 s (1,690 irreducible k-points) on 4 vCPUs (AMD EPYC), summing to 33 s.", "BoltzTraP2, band interpolation and Boltzmann transport (14 atoms, 8 bands, 5,121 irreducible k-points): 64 s on 32 vCPUs (AMD EPYC).", "Together these used 2.7 vCPU-hours."]}}